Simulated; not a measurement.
{"formula": "Y3BiO3", "space_group": "C2/m", "property": "surface energy and band edges", "of": {"face": "(1 0 -2)", "termination": "2 O, with YO at 0.29 Å beneath it as cut"}, "method": {"name": "r²SCAN on a slab", "program": "dft"}, "notes": ["The cut breaks 8.9 Y–Bi (3.22 to 3.44 Å) and 6.7 Y–O (2.20 to 2.64 Å) bonds per nm², for the two new faces together.", "The slab is bare and stoichiometric. A learned potential (PET-OMat) chose its cut and starting positions, from which r²SCAN relaxed it.", "The values leave out spin–orbit coupling."], "caution": "Some of these results are doubtful; see the notes after them.", "values": {"surface_energy_J_per_m2": null, "ionisation_energy_eV": null, "electron_affinity_eV": null}, "structure": {"cell": {"a": 13.114, "b": 3.897, "c": 11.737, "beta": 118.43}, "sites": [["Y", "4i", 0.1221, 0, 0.4403], ["Y", "4i", 0.1291, 0, 0.9038], ["Y", "4i", 0.3459, 0, 0.795], ["Bi", "4i", 0.3815, 0, 0.3197], ["O", "4i", 0.0623, 0, 0.1911], ["O", "4i", 0.3108, 0, 0.5922], ["O", "4i", 0.3374, 0, 0.9857]], "relaxed_in": "r²SCAN", "starting_structure": "a guess, made by putting other elements into another crystal's structure, and relaxing or resizing it with learned potentials", "slab": {"atoms": 56, "thickness_A": 11.7, "surface_cell": {"a": 3.9, "b": 23.08, "gamma": 90.0}}}, "ground_state": {"method": "r²SCAN", "program": "dft", "energy_above_hull_meV_per_atom": 36, "magnetic_order": "none"}, "notes_on_the_results": {"notes": ["More than 3.5 Å below the face, neighbouring atoms move 0.9 Å against each other as the slab relaxes, so it may no longer be a piece of this crystal. So its figures are unreliable, and none is given as a value.", "The remaining notes are on the crystal's structure and ground state.", "In r²SCAN, a gap as narrow as this crystal's is often half the real one, or less."], "on_the_method": {"known_error": "None applies, since it gives no value."}}, "run_times": {"this_property": ["The learned potential PET-OMat, first guess at the structure, which DFT may not use (14 atoms): 9 s on 4 vCPUs (Intel Xeon).", "The learned potential PET-OMat, screening and relaxations of candidate slabs, 3 runs (at most 128 atoms): from 53 s (1 face) to 5.6 min (17 faces) on 16 vCPUs, summing to 7.7 min.", "r²SCAN relaxation in a fixed cell, 7 runs (cell with vacuum): from 28 s (28 atoms, 36 k-points, 7 steps) to 1.9 min (56 atoms, 20 k-points, 7 steps) on 16 vCPUs (AMD EPYC), summing to 6.7 min.", "r²SCAN single point, 8 runs: from 21 s (28 atoms, 64 k-points, cell with vacuum) to 93 s (14 atoms, 966 k-points) on 16 vCPUs (AMD EPYC), summing to 6.9 min.", "r²SCAN single point, 2 runs (28 atoms, cell with vacuum): 29 s (15 k-points) and 33 s (12 k-points) on 4 vCPUs (AMD EPYC).", "HSE06 single point with band energies, 2 runs (14 atoms, 81 k-points): 35 s (bands at 3 k-points) and 37 s (bands at 1 k-point) on 16 vCPUs (AMD EPYC).", "r²SCAN single point with band energies, 2 runs (14 atoms, bands at 1 k-point): 14 s (81 k-points) and 17 s (100 k-points) on 4 vCPUs (AMD EPYC).", "r²SCAN single point with band energies (42 atoms, 64 k-points, bands at 32 k-points, cell with vacuum): 60 s on 16 vCPUs (AMD EPYC).", "HSE06 single point, 2 runs (28 atoms, cell with vacuum): 14 min (15 k-points) and 38 min (12 k-points) on 16 vCPUs (AMD EPYC).", "Together these used 20 vCPU-hours.", "These runs were for 3 cuts of its faces together."]}}